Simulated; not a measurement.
{"material": "R-3m Pt₂Te₃(0001) on P3₁21 Se(10-10)", "family": "metals on semiconductors and insulators", "design": {"substrate": "Se", "film": "Pt2Te3", "fit": 1}, "method": "One abrupt interface between two stoichiometric slabs in vacuum, at 0 K, with the film strained to the substrate. Indices are on the axes of each space group's standard setting. Each crystal was relaxed beforehand in r²SCAN+rVV10 in VASP. The learned potential PET-MAD ranked its faces and endings, and with D3 chose the arrangement, and but for magnetic metals and some other magnets set the film's thinning and inner displacements and each slab's far face, which DFT holds as they are. r²SCAN+rVV10 in our DFT code (PAW, 480 eV, dipole correction) relaxed up to 6 Å on each side of the interface, and the same atoms of each slab alone, for up to three pairs of endings. The values are those of the pair with the highest work of separation less the cost of its two cuts, which is the potential's less what the bare slabs gain in DFT. Band edges are those of the unstrained bulk crystals in HSE06, plus any spin–orbit shift from r²SCAN in VASP, lined up by the atoms' potentials in each slab's middle, and followed to the interface along any field there.", "check_against_measurements": {"summary": "The barriers were compared with published measurements on 249 pairs, whatever face was measured and with a pair's two barriers related by its measured gap, and were 0.45 eV off for electrons and 0.53 for holes (root mean square), with the largest misses on wide gaps. Their differences between two substrates under one metal beat predicting none, though for electrons only narrowly without the gaps of over 5 eV, but those between two metals on one substrate didn't: they were 0.44 eV off against 0.38, though 70% of those measured at 0.2 eV or more had the right sign. The works were compared with those of 62 pairs, mostly from liquid drops on ceramics or glass and then raised by 28% (the median by which the solid metals' calculated surface energies exceed their liquids' measured surface tensions), and were 0.76 J/m² too high on average, most of all on nitrides, SiC and diamond, and their differences were worse than predicting none (1.04 against 0.54 J/m²). The dipole is unchecked. Where two metals' barriers were calculated to differ by 0.65 eV or more, the measured difference was typically a third of that, so a ranking of metals is the calculation's, and may not hold in real contacts. The 25 electron barriers that were calculated at 0.6 eV or less, with 1.5 eV or more for holes, were 0.5 eV too low on average. About a fifth of the library was added after this comparison: most of its magnets, ordered alloys and semimetals, every crystal of over 24 atoms, and those with Pr, Nd or a noble gas. Eleven electron barriers with those metals, seven of them Cr's, were then 0.77 eV off, or 0.43 without Cr on BN, which was 2.2 eV too low. Three more were stopped unfinished.", "properties": {"electron barrier": {"bar": "missed, with an error in a change of substrate of 0.63 eV, against a bar of 0.40 and 1.31 for predicting no change", "least_change_taken_as_resolved": "0.65 eV"}, "hole barrier": {"bar": "missed, with an error in a change of substrate of 0.80 eV, against a bar of 0.40 and 1.71 for predicting no change", "least_change_taken_as_resolved": "0.8 eV"}}, "failed": {"a barrier's change between two metals on one substrate": "an error of 0.44 eV, against a bar of 0.40 and 0.38 for predicting no change", "work of separation": "an error in a change of 1.04 J/m², against a bar of 0.45 and 0.54 for predicting no change"}}, "known_limit": "Against measurements of liquid metals on crystals with a gap, this method's works of separation did worse than predicting no change. They are those of ideal, clean faces, and can be many times the measured ones, above all on diamond, SiC and nitrides.", "warnings": ["Nothing tests how far the two crystals would react in time, or whether this interface could be grown. Other faces, endings or oxygen contents can give very different values."], "substrate": {"formula": "Se", "space_group": "P3_121", "lattice_lengths_A": [4.312, 4.312, 5.031], "face": "(10-10)", "cells_in_the_ending": 1, "outer_planes_before_relaxing": "Se, Se at 0.9 Å, Se at 1.7 Å", "hse06_gap_eV": 1.57, "r2scan_rvv10_gap_without_spin_orbit_coupling_eV": 1.09, "spin_orbit_coupling_included": true, "bare_ionisation_energy_eV": 5.42, "bare_electron_affinity_eV": 3.85}, "film": {"formula": "Pt2Te3", "space_group": "R-3m", "lattice_lengths_A": [4.014, 4.014, 51.778], "face": "(0001)", "cells_in_the_ending": 1, "outer_planes_before_relaxing": "Te, Pt at 1.4 Å, Te at 2.7 Å", "on_the_relaxed_bare_face": "each element's outermost atom lies at a depth of 0.0 Å for Te and 1.4 Å for Pt", "note": "The lattice lengths are the unstrained crystal's, and the bare levels the strained film's.", "bare_work_function_eV": 4.66}, "fit": "11 cells of Pt₂Te₃(0001) on 7 of Se(10-10), with [4-510] along [1-21-6], in 151.9 Å² and 236 atoms; the film is strained by +3.3% and −4.2% in the plane and +1.4% along its normal", "values": {"electron_barrier_eV": 0.81, "hole_barrier_eV": 0.77, "work_of_separation_J_per_m2": 0.27, "shortest_distance_across_A": 3.37, "interface_dipole_eV": 0.0}, "standard_errors": {}, "definitions": {"electron_barrier_eV": "The substrate's conduction edge less the Fermi level.", "hole_barrier_eV": "The Fermi level less the substrate's valence edge.", "work_of_separation_J_per_m2": "The energy to part the interface into two relaxed slabs, with the film still strained.", "shortest_distance_across_A": "The shortest distance between an atom of the substrate and one of the film.", "interface_dipole_eV": "How far joining raises the film's levels against the substrate's, from where a common vacuum level puts them."}, "search": ["the learned potential PET-MAD, with D3's dispersion, relaxed 32 placings, and has a work of separation of 0.30 J/m² for this one", "Se ends, before relaxing and in one cell of its face, in Se, Se at 0.9 Å, Se at 1.7 Å", "Pt₂Te₃ ends, before relaxing and in one cell of its face, in Te, Pt at 1.4 Å, Te at 2.7 Å"], "other_endings": [], "bonding": "shortest distance across 3.37 Å (Te–Se, the film's atom first); contacts within 1.17 times their covalent radii and 0.7 Å of both atoms' shortest: none", "structure": {"cell_A": [[4.312, 10.062, 0.0], [-12.936, 5.031, 0.0], [0.0, 0.0, 51.84]], "symbols": "Se Se Se Se Se Se Se Se Se Se Se Se Se Se Se Se Se Se Se Se Se Se Se Se Se Se Se Se Se Se Se Se Se Se Se Se Se Se Se Se Se Se Se Se Se Se Se Se Se Se Se Se Se Se Se Se Se Se Se Se Se Se Se Se Se Se Se Se Se Se Se Se Se Se Se Se Se Se Se Se Se Se Se Se Se Se Se Se Se Se Se Se Se Se Se Se Se Se Se Se Se Se Se Se Se Se Se Se Se Se Se Se Se Se Se Se Se Se Se Se Se Se Se Se Se Se Te Pt Te Te Pt Pt Te Te Pt Te Te Pt Te Te Pt Pt Te Te Pt Te Te Pt Te Te Pt Pt Te Te Pt Te Te Pt Te Te Pt Pt Te Te Pt Te Te Pt Te Te Pt Pt Te Te Pt Te Te Pt Te Te Pt Pt Te Te Pt Te Te Pt Te Te Pt Pt Te Te Pt Te Te Pt Te Te Pt Pt Te Te Pt Te Te Pt Te Te Pt Pt Te Te Pt Te Te Pt Te Te Pt Pt Te Te Pt Te Te Pt Te Te Pt Pt Te Te Pt Te", "substrate_atoms": 126, "positions_from_the_learned_potential_A": [[-6.02, 4.93, 6.67], [-7.44, 6.63, 7.45], [-6.0, 8.29, 8.37], [-8.17, 5.02, 10.55], [-5.29, 6.71, 11.4], [-8.13, 8.39, 12.25], [-5.98, 5.03, 14.28], [-7.45, 6.71, 15.13], [-5.98, 8.39, 15.98], [-8.13, 5.03, 18.01], [-5.29, 6.71, 18.86], [-8.13, 8.39, 19.71], [-5.98, 5.03, 21.75], [-7.45, 6.72, 22.56], [-6.02, 8.4, 23.44], [-8.22, 5.16, 25.47], [-5.37, 6.65, 26.35], [-7.9, 8.5, 27.22], [-6.02, 9.96, 6.67], [-7.44, 11.66, 7.45], [-6.0, 13.32, 8.37], [-8.17, 10.05, 10.55], [-5.29, 11.74, 11.4], [-8.13, 13.42, 12.25], [-5.98, 10.06, 14.28], [-7.45, 11.74, 15.13], [-5.98, 13.42, 15.98], [-8.13, 10.06, 18.01], [-5.29, 11.74, 18.86], [-8.13, 13.42, 19.71], [-5.98, 10.06, 21.75], [-7.45, 11.75, 22.58], [-6.0, 13.43, 23.45], [-8.13, 10.23, 25.58], [-5.27, 11.77, 26.36], [-7.8, 13.58, 27.28], [-1.71, 4.93, 6.67], [-3.13, 6.63, 7.45], [-1.69, 8.29, 8.37], [-3.86, 5.02, 10.55], [-0.98, 6.71, 11.4], [-3.82, 8.39, 12.25], [-1.66, 5.03, 14.28], [-3.14, 6.71, 15.13], [-1.66, 8.39, 15.98], [-3.82, 5.03, 18.01], [-0.98, 6.71, 18.86], [-3.82, 8.39, 19.71], [-1.66, 5.03, 21.75], [-3.11, 6.7, 22.65], [-1.65, 8.4, 23.45], [-3.84, 4.96, 25.7], [-0.98, 6.74, 26.46], [-4.0, 8.41, 27.17], [-1.71, 9.96, 6.67], [-3.13, 11.66, 7.45], [-6.0, 3.26, 8.37], [-3.86, 10.05, 10.55], [-0.98, 11.74, 11.4], [-8.13, 3.35, 12.25], [-1.66, 10.06, 14.28], [-3.14, 11.74, 15.13], [-5.98, 3.35, 15.98], [-3.82, 10.06, 18.01], [-0.98, 11.74, 18.86], [-8.13, 3.35, 19.71], [-1.66, 10.06, 21.75], [-3.13, 11.74, 22.6], [-6.01, 3.37, 23.46], [-3.85, 10.08, 25.46], [-1.08, 11.67, 26.46], [-8.15, 3.42, 27.13], [-10.33, 4.93, 6.67], [-11.75, 6.63, 7.45], [-10.32, 8.29, 8.37], [-12.48, 5.02, 10.55], [-9.61, 6.71, 11.4], [0.49, 3.35, 12.25], [-10.29, 5.03, 14.28], [-11.76, 6.71, 15.13], [-10.29, 8.39, 15.98], [-12.44, 5.03, 18.01], [-9.61, 6.71, 18.86], [0.49, 3.35, 19.71], [-10.29, 5.03, 21.75], [-11.74, 6.71, 22.61], [-10.3, 8.4, 23.45], [-12.34, 5.21, 25.61], [-9.47, 6.85, 26.55], [0.51, 3.55, 27.35], [-10.33, 9.96, 6.67], [1.18, 6.63, 7.45], [2.62, 8.29, 8.37], [0.46, 5.02, 10.55], [-9.61, 11.74, 11.4], [0.49, 8.39, 12.25], [-10.29, 10.06, 14.28], [1.17, 6.71, 15.13], [2.65, 8.39, 15.98], [0.49, 5.03, 18.01], [-9.61, 11.74, 18.86], [0.49, 8.39, 19.71], [-10.29, 10.06, 21.75], [1.2, 6.72, 22.62], [2.66, 8.4, 23.44], [0.57, 5.17, 25.61], [-9.37, 11.91, 26.68], [0.34, 8.43, 27.45], [2.6, 9.96, 6.67], [-3.13, 1.6, 7.45], [-1.69, 3.26, 8.37], [0.46, 10.05, 10.55], [-0.98, 1.68, 11.4], [-3.82, 3.35, 12.25], [2.65, 10.06, 14.28], [-3.14, 1.68, 15.13], [-1.66, 3.35, 15.98], [0.49, 10.06, 18.01], [-0.98, 1.68, 18.86], [-3.82, 3.35, 19.71], [2.65, 10.06, 21.75], [-3.1, 1.68, 22.65], [-1.64, 3.36, 23.45], [0.5, 10.08, 25.75], [-0.86, 1.79, 26.56], [-4.07, 3.33, 27.42], [-4.23, 4.69, 45.17], [-5.09, 6.84, 43.76], [-6.34, 4.88, 42.37], [-4.03, 4.74, 39.65], [-4.89, 6.89, 38.44], [-2.63, 6.75, 36.96], [-3.87, 4.79, 35.75], [-4.72, 6.96, 33.02], [-5.94, 4.98, 31.62], [-3.62, 4.89, 30.27], [-1.09, 2.4, 45.17], [-1.95, 4.56, 43.76], [-3.2, 2.59, 42.37], [-0.9, 2.45, 39.65], [-1.75, 4.61, 38.44], [0.51, 4.47, 36.96], [-0.73, 2.51, 35.75], [-1.56, 4.66, 33.08], [-2.81, 2.71, 31.68], [-0.53, 2.55, 30.29], [-10.89, 5.15, 45.17], [-11.75, 7.3, 43.76], [-0.07, 0.3, 42.37], [-10.7, 5.2, 39.65], [-11.55, 7.35, 38.44], [-9.29, 7.21, 36.96], [-10.53, 5.25, 35.75], [-11.33, 7.38, 33.01], [-12.61, 5.42, 31.64], [-10.36, 5.28, 30.18], [-3.84, 8.81, 45.17], [-4.69, 10.96, 43.76], [-5.95, 8.99, 42.37], [-3.64, 8.86, 39.65], [-4.49, 11.01, 38.44], [-2.24, 10.87, 36.96], [-3.48, 8.91, 35.75], [-4.33, 11.06, 33.01], [-5.56, 9.1, 31.59], [-3.22, 8.99, 30.3], [-0.7, 6.52, 45.17], [-1.56, 8.67, 43.76], [-2.81, 6.71, 42.37], [-0.5, 6.57, 39.65], [-1.36, 8.72, 38.44], [0.9, 8.58, 36.96], [-0.34, 6.62, 35.75], [-1.17, 8.79, 33.11], [-2.41, 6.83, 31.71], [-0.13, 6.68, 30.3], [-10.5, 9.26, 45.17], [1.58, 6.39, 43.76], [0.33, 4.42, 42.37], [-10.3, 9.31, 39.65], [1.78, 6.44, 38.44], [-8.9, 11.33, 36.96], [-10.14, 9.37, 35.75], [1.98, 6.48, 33.04], [0.72, 4.52, 31.68], [-9.99, 9.42, 30.2], [-7.36, 6.98, 45.17], [-8.22, 9.13, 43.76], [-9.47, 7.16, 42.37], [-7.17, 7.03, 39.65], [-8.02, 9.18, 38.44], [-5.76, 9.04, 36.96], [-7.01, 7.08, 35.75], [-7.84, 9.22, 32.97], [-9.09, 7.26, 31.57], [-6.8, 7.12, 30.18], [-3.44, 12.92, 45.17], [-8.61, 5.01, 43.76], [-5.55, 13.11, 42.37], [-3.25, 12.97, 39.65], [-8.41, 5.06, 38.44], [-6.16, 4.92, 36.96], [-7.4, 2.96, 35.75], [-8.24, 5.11, 32.97], [-5.17, 13.2, 31.58], [-7.16, 2.98, 30.25], [-0.31, 10.64, 45.17], [-5.48, 2.73, 43.76], [-2.42, 10.82, 42.37], [-0.11, 10.69, 39.65], [-5.28, 2.78, 38.44], [-3.02, 2.64, 36.96], [0.05, 10.74, 35.75], [-5.09, 2.86, 33.06], [-2.01, 10.94, 31.7], [0.26, 10.81, 30.28], [2.83, 8.35, 45.17], [1.97, 10.5, 43.76], [0.72, 8.54, 42.37], [3.02, 8.4, 39.65], [2.17, 10.55, 38.44], [0.12, 0.35, 36.96], [3.19, 8.45, 35.75], [2.37, 10.61, 33.05], [1.1, 8.65, 31.7], [3.33, 8.51, 30.25], [-6.97, 11.09, 45.17], [-7.83, 13.25, 43.76], [-9.08, 11.28, 42.37], [-6.78, 11.14, 39.65], [-7.63, 13.3, 38.44], [-5.37, 13.16, 36.96], [-6.61, 11.2, 35.75], [-7.43, 13.32, 32.99], [-8.71, 11.37, 31.6], [-6.43, 11.24, 30.17]], "relaxed_positions_A": [[-6.02, 4.93, 6.67], [-7.44, 6.63, 7.45], [-6.0, 8.29, 8.37], [-8.17, 5.02, 10.55], [-5.29, 6.71, 11.4], [-8.13, 8.39, 12.25], [-5.98, 5.03, 14.28], [-7.45, 6.71, 15.13], [-5.98, 8.39, 15.98], [-8.13, 5.03, 18.01], [-5.29, 6.71, 18.86], [-8.13, 8.39, 19.71], [-5.98, 5.03, 21.75], [-7.47, 6.71, 22.55], [-6.02, 8.38, 23.45], [-8.21, 5.11, 25.38], [-5.37, 6.62, 26.23], [-7.96, 8.46, 27.13], [-6.02, 9.96, 6.67], [-7.44, 11.66, 7.45], [-6.0, 13.32, 8.37], [-8.17, 10.05, 10.55], [-5.29, 11.74, 11.4], [-8.13, 13.42, 12.25], [-5.98, 10.06, 14.28], [-7.45, 11.74, 15.13], [-5.98, 13.42, 15.98], [-8.13, 10.06, 18.01], [-5.29, 11.74, 18.86], [-8.13, 13.42, 19.71], [-5.98, 10.06, 21.75], [-7.46, 11.74, 22.57], [-5.99, 13.42, 23.45], [-8.13, 10.19, 25.48], [-5.3, 11.73, 26.25], [-7.86, 13.56, 27.18], [-1.71, 4.93, 6.67], [-3.13, 6.63, 7.45], [-1.69, 8.29, 8.37], [-3.86, 5.02, 10.55], [-0.98, 6.71, 11.4], [-3.82, 8.39, 12.25], [-1.66, 5.03, 14.28], [-3.14, 6.71, 15.13], [-1.66, 8.39, 15.98], [-3.82, 5.03, 18.01], [-0.98, 6.71, 18.86], [-3.82, 8.39, 19.71], [-1.66, 5.03, 21.75], [-3.12, 6.7, 22.65], [-1.63, 8.39, 23.45], [-3.82, 4.93, 25.57], [-1.01, 6.7, 26.36], [-4.01, 8.36, 27.1], [-1.71, 9.96, 6.67], [-3.13, 11.66, 7.45], [-6.0, 3.26, 8.37], [-3.86, 10.05, 10.55], [-0.98, 11.74, 11.4], [-8.13, 3.35, 12.25], [-1.66, 10.06, 14.28], [-3.14, 11.74, 15.13], [-5.98, 3.35, 15.98], [-3.82, 10.06, 18.01], [-0.98, 11.74, 18.86], [-8.13, 3.35, 19.71], [-1.66, 10.06, 21.75], [-3.15, 11.73, 22.6], [-6.0, 3.36, 23.46], [-3.85, 10.03, 25.39], [-1.09, 11.66, 26.31], [-8.17, 3.4, 27.05], [-10.33, 4.93, 6.67], [-11.75, 6.63, 7.45], [-10.32, 8.29, 8.37], [-12.48, 5.02, 10.55], [-9.61, 6.71, 11.4], [0.49, 3.35, 12.25], [-10.29, 5.03, 14.28], [-11.76, 6.71, 15.13], [-10.29, 8.39, 15.98], [-12.44, 5.03, 18.01], [-9.61, 6.71, 18.86], [0.49, 3.35, 19.71], [-10.29, 5.03, 21.75], [-11.75, 6.72, 22.59], [-10.29, 8.4, 23.45], [-12.34, 5.16, 25.49], [-9.53, 6.82, 26.42], [0.51, 3.5, 27.24], [-10.33, 9.96, 6.67], [1.18, 6.63, 7.45], [2.62, 8.29, 8.37], [0.46, 5.02, 10.55], [-9.61, 11.74, 11.4], [0.49, 8.39, 12.25], [-10.29, 10.06, 14.28], [1.17, 6.71, 15.13], [2.65, 8.39, 15.98], [0.49, 5.03, 18.01], [-9.61, 11.74, 18.86], [0.49, 8.39, 19.71], [-10.29, 10.06, 21.75], [1.19, 6.72, 22.6], [2.67, 8.39, 23.45], [0.56, 5.13, 25.51], [-9.42, 11.89, 26.54], [0.3, 8.41, 27.34], [2.6, 9.96, 6.67], [-3.13, 1.6, 7.45], [-1.69, 3.26, 8.37], [0.46, 10.05, 10.55], [-0.98, 1.68, 11.4], [-3.82, 3.35, 12.25], [2.65, 10.06, 14.28], [-3.14, 1.68, 15.13], [-1.66, 3.35, 15.98], [0.49, 10.06, 18.01], [-0.98, 1.68, 18.86], [-3.82, 3.35, 19.71], [2.65, 10.06, 21.75], [-3.11, 1.68, 22.64], [-1.61, 3.36, 23.45], [0.5, 10.04, 25.61], [-0.88, 1.75, 26.43], [-4.08, 3.31, 27.29], [-4.23, 4.7, 45.16], [-5.09, 6.85, 43.75], [-6.34, 4.89, 42.36], [-4.04, 4.75, 39.64], [-4.89, 6.9, 38.43], [-2.63, 6.76, 36.95], [-3.88, 4.8, 35.74], [-4.7, 6.96, 33.05], [-5.94, 4.99, 31.66], [-3.63, 4.88, 30.31], [-1.1, 2.41, 45.16], [-1.96, 4.57, 43.75], [-3.21, 2.6, 42.36], [-0.9, 2.46, 39.64], [-1.76, 4.62, 38.43], [0.5, 4.48, 36.95], [-0.74, 2.52, 35.74], [-1.55, 4.66, 33.1], [-2.81, 2.7, 31.71], [-0.54, 2.54, 30.33], [-10.9, 5.16, 45.16], [-11.76, 7.31, 43.75], [-0.07, 0.31, 42.36], [-10.7, 5.21, 39.64], [-11.56, 7.36, 38.43], [-9.3, 7.22, 36.95], [-10.54, 5.26, 35.74], [-11.33, 7.38, 33.04], [-12.62, 5.42, 31.68], [-10.37, 5.28, 30.23], [-3.84, 8.82, 45.16], [-4.7, 10.97, 43.75], [-5.95, 9.0, 42.36], [-3.65, 8.87, 39.64], [-4.5, 11.02, 38.43], [-2.24, 10.88, 36.95], [-3.48, 8.92, 35.74], [-4.32, 11.07, 33.03], [-5.56, 9.1, 31.63], [-3.23, 8.97, 30.33], [-0.71, 6.53, 45.16], [-1.56, 8.68, 43.75], [-2.82, 6.72, 42.36], [-0.51, 6.58, 39.64], [-1.36, 8.73, 38.43], [0.9, 8.59, 36.95], [-0.35, 6.63, 35.74], [-1.16, 8.79, 33.11], [-2.41, 6.82, 31.72], [-0.14, 6.67, 30.33], [-10.51, 9.27, 45.16], [1.57, 6.4, 43.75], [0.32, 4.43, 42.36], [-10.31, 9.32, 39.64], [1.77, 6.45, 38.43], [-8.9, 11.34, 36.95], [-10.15, 9.38, 35.74], [1.99, 6.48, 33.06], [0.72, 4.51, 31.7], [-9.99, 9.42, 30.25], [-7.37, 6.99, 45.16], [-8.23, 9.14, 43.75], [-9.48, 7.17, 42.36], [-7.17, 7.04, 39.64], [-8.03, 9.19, 38.43], [-5.77, 9.05, 36.95], [-7.01, 7.09, 35.74], [-7.83, 9.22, 33.0], [-9.09, 7.26, 31.61], [-6.8, 7.11, 30.23], [-3.45, 12.93, 45.16], [-8.62, 5.02, 43.75], [-5.56, 13.12, 42.36], [-3.25, 12.98, 39.64], [-8.42, 5.07, 38.43], [-6.16, 4.93, 36.95], [-7.4, 2.97, 35.74], [-8.23, 5.12, 33.0], [-5.17, 13.2, 31.62], [-7.17, 2.99, 30.29], [-0.31, 10.65, 45.16], [-5.48, 2.74, 43.75], [-2.42, 10.83, 42.36], [-0.12, 10.7, 39.64], [-5.28, 2.79, 38.43], [-3.02, 2.65, 36.95], [0.04, 10.75, 35.74], [-5.08, 2.86, 33.08], [-2.01, 10.94, 31.72], [0.26, 10.8, 30.31], [2.82, 8.36, 45.16], [1.96, 10.51, 43.75], [0.71, 8.55, 42.36], [3.02, 8.41, 39.64], [2.16, 10.56, 38.43], [0.11, 0.36, 36.95], [3.18, 8.46, 35.74], [2.37, 10.61, 33.08], [1.1, 8.64, 31.72], [3.33, 8.5, 30.3], [-6.98, 11.1, 45.16], [-7.84, 13.26, 43.75], [-9.09, 11.29, 42.36], [-6.78, 11.15, 39.64], [-7.64, 13.31, 38.43], [-5.38, 13.17, 36.95], [-6.62, 11.21, 35.74], [-7.43, 13.32, 33.02], [-8.7, 11.37, 31.64], [-6.43, 11.24, 30.22]], "largest_force_eV_per_A": 0.032}, "run_times": ["structure search with the learned potential PET-MAD and D3 (236 atoms): 236 s on 16 vCPUs (AMD EPYC).", "r²SCAN+rVV10 potentials and edges of a bulk crystal in our DFT code (3 atoms): 14 s on 16 vCPUs (Intel Xeon).", "HSE06 band edges of a bulk crystal in our DFT code (3 atoms): 12 s on 16 vCPUs (AMD EPYC).", "r²SCAN+rVV10 relaxation of a slab in our DFT code, 3 runs (110 to 236 atoms): 72 to 1,906 s each on 16 vCPUs (AMD EPYC, Intel Xeon).", "r²SCAN+rVV10 single point of a slab in our DFT code (236 atoms): 258 s on 60 vCPUs (AMD EPYC).", "r²SCAN+rVV10 single point of a slab in our DFT code, 2 runs (110 to 126 atoms): 145 to 260 s each on 16 vCPUs (AMD EPYC)."]}